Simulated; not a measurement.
{"formula": "La3Ge6N11", "space_group": "P4bm", "property": "phonon spectrum", "method": {"name": "harmonic phonons by finite displacements in r²SCAN", "program": "The DFT code for the forces and phonopy 4.13 for the interpolation, with our own scripts for the force constants and sums", "known_error": "In our tests of r²SCAN on insulators without moments, the highest optical frequency at Γ, without any longitudinal shift, was typically 1.3% from the measured one (91 crystals) and the entropy at 298 K 1.2% (62), with nine in ten within about 6 and 4%, but one soft polar mode was 30% too low."}, "notes": ["The force constants are from frozen waves at 6 distinct wavevectors, on a superlattice that is at least 10 Å across.", "The LO–TO splitting is from Born charges and ε∞ found by perturbation theory with r²SCAN.", "The optical frequencies at Γ are without the shift of the longitudinal modes.", "The sums over the modes are given whether or not the crystal survives to each temperature, and leave out anharmonicity and thermal expansion.", "An instability between the calculated wavevectors could be missed, as could a weak one to a uniform strain.", "The Debye temperature is that of a Debye spectrum with the same mean frequency, and can lie far from the usual one, which rests on the sound waves.", "The dispersion's lines are in the reciprocal axes of the conventional cell, and run from Γ up to the wave that doubles the primitive cell. A point with * is interpolated, which is least sure for the lowest branches, and can make a real mode imaginary. At ζ = 0 the longitudinal modes have their shift for that direction. Only the lowest and the highest modes are listed, and … stands for the rest.", "The remaining notes are on the crystal's structure and ground state.", "The gap in r²SCAN is typically 20 to 30% too narrow, by our tests."], "structure": {"cell": {"a": 10.536, "c": 5.115}, "sites": [["La", "2a", 0, 0, 0], ["La", "4c", 0.1797, 0.6797, 0.0108], ["Ge", "4c", 0.3811, 0.8811, 0.063], ["Ge", "8d", 0.079, 0.2084, 0.547], ["N", "2b", 0.5, 0, 0.1143], ["N", "4c", 0.3487, 0.8487, 0.7108], ["N", "8d", 0.0788, 0.2214, 0.1877], ["N", "8d", 0.0804, 0.8177, 0.678]], "relaxed_in": "r²SCAN", "starting_structure": "a guess, made by putting other elements into another crystal's structure, and relaxing or resizing it with learned potentials"}, "values": {"has_imaginary_modes": false, "highest_frequency_cm-1": 1008, "optical_frequencies_at_gamma_cm-1": [65, 65, 73, 87, 91, 93, 93, 96, 111, 113, 115, 115, 125, 125, 131, 137, 137, 139, 139, 144, 145, 145, 146, 156, 159, 159, 159, 175, 175, 188, 193, 193, 196, 206, 207, 211, 213, 213, 216, 238, 238, 243, 250, 257, 263, 263, 266, 281, 281, 283, 295, 297, 298, 298, 300, 308, 308, 308, 318, 318, 318, 342, 348, 348, 356, 356, 359, 368, 372, 401, 408, 419, 419, 422, 432, 501, 517, 517, 538, 546, 546, 557, 558, 565, 566, 566, 584, 584, 606, 607, 617, 711, 723, 723, 735, 742, 746, 746, 768, 774, 774, 774, 789, 792, 792, 792, 807, 812, 824, 851, 851, 857, 857, 872, 881, 994, 994], "highest_longitudinal_frequency_at_gamma_cm-1": 1008, "frequencies_at_zone_boundary_cm-1": {"X": [48, 48, 59, 59, 66, 66, 80, 80, 97, 97, 106, 106, 108, 108, 121, 121, 124, 124, 134, 134, 140, 140, 144, 144, 150, 150, 154, 154, 168, 168, 182, 182, 189, 189, 190, 190, 205, 205, 217, 217, 223, 223, 232, 232, 244, 244, 260, 260, 268, 268, 279, 279, 288, 288, 301, 301, 304, 304, 307, 307, 317, 317, 324, 324, 342, 342, 347, 347, 362, 362, 384, 384, 406, 406, 421, 421, 432, 432, 510, 510, 525, 525, 551, 551, 560, 560, 563, 563, 579, 579, 603, 603, 612, 612, 718, 718, 739, 739, 741, 741, 770, 770, 771, 771, 784, 784, 790, 790, 811, 811, 818, 818, 854, 854, 863, 863, 877, 877, 1001, 1001], "M": [57, 57, 63, 63, 65, 65, 80, 80, 86, 86, 112, 112, 115, 115, 115, 115, 122, 122, 129, 129, 142, 142, 144, 144, 150, 150, 151, 151, 172, 172, 174, 174, 187, 187, 191, 191, 208, 208, 223, 223, 224, 224, 234, 234, 239, 239, 257, 257, 274, 274, 275, 275, 293, 293, 300, 300, 304, 304, 309, 309, 320, 320, 321, 321, 342, 342, 344, 344, 350, 350, 383, 383, 407, 407, 420, 420, 439, 439, 512, 512, 522, 522, 556, 556, 556, 556, 565, 565, 575, 575, 607, 607, 610, 610, 725, 725, 736, 736, 744, 744, 759, 759, 773, 773, 781, 781, 789, 789, 816, 816, 816, 816, 854, 854, 870, 870, 871, 871, 1001, 1001], "Z": [64, 64, 69, 75, 75, 84, 90, 99, 100, 100, 102, 115, 119, 119, 120, 128, 130, 130, 134, 136, 136, 142, 144, 144, 150, 160, 163, 163, 171, 172, 178, 178, 185, 186, 191, 196, 196, 204, 205, 205, 217, 224, 224, 224, 228, 231, 239, 241, 241, 261, 266, 267, 267, 270, 283, 294, 295, 295, 302, 311, 311, 321, 321, 324, 355, 355, 369, 371, 372, 377, 377, 385, 385, 385, 397, 404, 433, 450, 502, 508, 508, 536, 543, 543, 558, 562, 572, 588, 588, 606, 615, 615, 622, 663, 721, 730, 730, 740, 742, 744, 744, 747, 759, 759, 773, 781, 790, 790, 800, 816, 822, 848, 853, 853, 855, 855, 866, 872, 984, 984], "R": [68, 68, 77, 77, 79, 79, 89, 89, 102, 102, 113, 113, 116, 116, 117, 117, 129, 129, 137, 137, 140, 140, 151, 151, 160, 160, 165, 165, 171, 171, 180, 180, 183, 183, 193, 193, 197, 197, 204, 204, 213, 213, 219, 219, 233, 233, 245, 245, 251, 251, 255, 255, 281, 281, 287, 287, 297, 297, 310, 310, 315, 315, 321, 321, 354, 354, 358, 358, 376, 376, 381, 381, 386, 386, 418, 418, 431, 431, 506, 506, 519, 519, 545, 545, 564, 564, 577, 577, 597, 597, 610, 610, 647, 647, 725, 725, 736, 736, 742, 742, 751, 751, 754, 754, 773, 773, 796, 796, 807, 807, 832, 832, 854, 854, 856, 856, 869, 869, 984, 984], "A": [70, 70, 71, 71, 76, 76, 94, 94, 103, 103, 116, 116, 119, 119, 124, 124, 131, 131, 132, 132, 141, 141, 146, 146, 147, 147, 167, 167, 176, 176, 177, 177, 188, 188, 196, 196, 206, 206, 206, 206, 211, 211, 215, 215, 229, 229, 239, 239, 250, 250, 264, 264, 281, 281, 283, 283, 300, 300, 305, 305, 316, 316, 320, 320, 348, 348, 359, 359, 367, 367, 393, 393, 396, 396, 413, 413, 430, 430, 502, 502, 519, 519, 554, 554, 560, 560, 578, 578, 587, 587, 621, 621, 642, 642, 729, 729, 730, 730, 746, 746, 749, 749, 756, 756, 768, 768, 798, 798, 813, 813, 827, 827, 853, 853, 859, 859, 868, 868, 985, 985]}, "dispersion_cm-1": {"(ζ, 0, 0)": {"ζ = 0": [0, 0, 0, 65, 65, 73, 87, 91, 93, 96, 96, 111, 113, 115, 120, 125, 126, "…", 868, 872, 881, 994, 1008], "ζ = 1/4*": [26, 32, 45, 61, 65, 72, 83, 85, 91, 96, 100, 107, 112, 116, 120, "…", 866, 874, 880, 996, 1006], "ζ = 1/2": [48, 48, 59, 59, 66, 66, 80, 80, 97, 97, 106, 106, 108, 108, 121, 121, 124, 124, 134, 134, 140, 140, 144, 144, 150, 150, 154, 154, 168, 168, "…", 818, 818, 854, 854, 863, 863, 877, 877, 1001, 1001]}, "(ζ, ζ, 0)": {"ζ = 0": [0, 0, 0, 65, 65, 73, 87, 91, 93, 96, 96, 111, 113, 115, 120, 125, 126, "…", 868, 872, 881, 994, 1008], "ζ = 1/4*": [34, 36, 61, 65, 67, 73, 73, 88, 90, 95, 97, 107, 112, 115, 118, "…", 869, 872, 878, 997, 1005], "ζ = 1/2": [57, 57, 63, 63, 65, 65, 80, 80, 86, 86, 112, 112, 115, 115, 115, 115, 122, 122, 129, 129, 142, 142, 144, 144, 150, 150, 151, 151, 172, 172, "…", 816, 816, 854, 854, 870, 870, 871, 871, 1001, 1001]}, "(0, 0, ζ)": {"ζ = 0": [0, 0, 0, 65, 65, 73, 87, 92, 93, 93, 96, 113, 113, 115, 115, 125, 125, 131, 137, 137, 139, 140, "…", 851, 851, 857, 857, 872, 881, 994, 994], "ζ = 1/4*": [48, 48, 69, 69, 71, 80, 86, 95, 95, 97, 107, 110, 113, 121, 121, 128, 128, 128, 137, 137, 139, 142, "…", 852, 852, 856, 856, 869, 876, 989, 989], "ζ = 1/2": [64, 64, 69, 75, 75, 84, 90, 99, 100, 100, 102, 115, 119, 119, 120, 128, 130, 130, 134, 136, 136, "…", 853, 853, 855, 855, 866, 872, 984, 984]}}, "density_of_states": {"bin_width_cm-1": 100, "percent_of_modes": [8, 23, 17, 14, 4, 10, 3, 12, 8, 2, 0]}, "mean_frequency_cm-1": 396, "mean_frequency_by_element_cm-1": {"La": 125, "Ge": 283, "N": 532}, "debye_temperature_of_the_mean_frequency_K": 759, "widest_gap_cm-1": 103, "branch_groups": [{"branches": 64, "range_cm-1": [0, 326], "kinetic_energy_percent": {"Ge": 42, "N": 30, "La": 28}}, {"branches": 14, "range_cm-1": [338, 450], "kinetic_energy_percent": {"N": 60, "Ge": 39}}, {"branches": 16, "range_cm-1": [501, 663], "kinetic_energy_percent": {"N": 87, "Ge": 13}}, {"branches": 24, "range_cm-1": [711, 881], "kinetic_energy_percent": {"N": 93}}, {"branches": 2, "range_cm-1": [984, 1008], "kinetic_energy_percent": {"N": 94}}], "zero_point_energy_meV_per_atom": 73.6, "vibrational_free_energy_meV_per_atom": {"50 K": 73, "100 K": 72, "200 K": 62, "298 K": 46, "600 K": -39, "1000 K": -206}, "vibrational_entropy_J_per_K_mol_atoms": {"50 K": 1.4, "100 K": 5.2, "200 K": 12.9, "298 K": 19.4, "600 K": 33.8, "1000 K": 45.8}, "isochoric_heat_capacity_J_per_K_mol_atoms": {"50 K": 3.1, "100 K": 8.1, "200 K": 14.4, "298 K": 18.1, "600 K": 22.6, "1000 K": 24.0}, "isochoric_specific_heat_at_298_K_J_per_g_K": 0.36, "mean_on_site_force_constant_N_per_m": {"La": 160, "Ge": 458, "N": 285}, "rms_displacement_along_one_axis_at_298_K_Å": {"La": 0.075, "Ge": 0.059, "N": 0.086}, "rms_displacement_along_one_axis_at_0_K_Å": {"La": 0.034, "Ge": 0.033, "N": 0.057}, "rms_displacement_by_axis_at_298_K_Å": {"La": {"c": 0.087, "perpendicular to c": 0.069}, "Ge": {"c": 0.058, "perpendicular to c": 0.06}, "N": {"c": 0.078, "perpendicular to c": 0.089}}}, "ground_state": {"method": "r²SCAN", "program": "dft", "energy_above_hull_meV_per_atom": 0, "magnetic_order": "none"}, "notes_on_the_results": {"notes": ["The zone's boundary is listed only where a wave doubles the cell. The softest mode there has 55% of its kinetic energy on La, 33% on Ge and 12% on N, and moves the atoms mostly along c. La moves furthest."]}, "run_times": {"this_property": ["r²SCAN single point (40 atoms, 32 k-points): 40 s on 4 vCPUs (Intel Xeon).", "r²SCAN single point, 147 runs: from 14 s (40 atoms, 32 k-points) to 96 s (80 atoms, 16 k-points) on 16 vCPUs, summing to 1.8 h.", "r²SCAN DFPT permittivity and Born charges with their ground state (40 atoms, 24 k-points, further k-points of its own for the field's response): 46 s on 16 vCPUs (AMD EPYC).", "phonopy, phonon spectrum and thermal properties from given force constants (40 atoms): 6 s on 4 vCPUs (AMD EPYC).", "phonopy, phonon density of states from given force constants (40 atoms): 2 s on 4 vCPUs (AMD EPYC).", "phonopy, phonon dispersion from given force constants (40 atoms): 2 s on 4 vCPUs (AMD EPYC).", "Together these used 29 vCPU-hours."]}}